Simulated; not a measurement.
{"formula": "LiLuF4", "space_group": "I4_1/a", "property": "relaxed structure and ground state", "method": {"name": "PBEsol", "program": "dft", "in_general": "The crystal is relaxed with density functional theory in a plane-wave PAW code, using PBEsol, a GGA functional, with spin. DFT starts from a learned potential's guess (PET-MAD or PET-OMat) where that lies near the starting structure, and from the starting structure too where the guess goes far. A few collinear magnetic orders are tried wherever a moment survives, and the relaxation keeps the starting symmetry unless such an order lowers it. All this is at 0 K, for perfectly ordered crystals, without zero-point energy, spin–orbit coupling, a Hubbard U or long-range dispersion forces."}, "structure": {"origin_choice": 2, "cell": {"a": 5.12, "c": 10.479}, "sites": [["Li", "4a", 0, 0.25, 0.125], ["Lu", "4b", 0, 0.25, 0.625], ["F", "16f", 0.1676, 0.034, 0.7941]], "relaxed_in": "PBEsol", "starting_structure": "a guess, made by putting other elements into another crystal's structure, and relaxing or resizing it with learned potentials", "before_relaxation": {"space_group": "I4_1/a", "origin_choice": 2, "cell": {"a": 5.132, "c": 10.507}, "sites": [["Li", "4a", 0, 0.25, 0.125], ["Lu", "4b", 0, 0.25, 0.625], ["F", "16f", 0.1673, 0.0328, 0.7937]]}}, "values": {"volume_Å3_per_atom": 11.45, "density_g_per_cm3": 6.24, "formation_energy_eV_per_atom": -3.713, "band_gap_eV": 7.29, "least_direct_gap_eV": 7.35, "magnetic_order": "none"}, "notes_on_the_results": {"notes": ["Relaxed LiLuF₄: space group I4_1/a, 12 atoms in the primitive cell, 11.45 Å³ per atom, 6.24 g/cm³", "Neighbours: Li has 4 F at 1.89 Å [LiF₄ tetrahedron, angles 102 to 127°]. Lu has 8 F (4 at 2.20 and 4 at 2.26 Å) [LuF₈ triangular dodecahedron]. F has 1 Li at 1.89 Å and 2 Lu at 2.20 and 2.26 Å. The shortest Li–Lu distance is 3.62 Å, Li–Li 3.66 Å and Lu–Lu 3.66 Å.", "Formation energy: −3.713 eV per atom, from bcc Li (space group Im-3m), hcp Lu (space group P6_3/mmc) and F₂ molecules.", "Magnetism: no moments survive from a start with parallel spins.", "Band gap (PBEsol): 7.29 eV, indirect, from a point near k = (0.22, 0.22, 0.78) to Γ. The least direct gap is 7.35 eV, at Γ. Here k is in the reciprocal axes of the conventional cell."]}, "run_times": {"this_calculation": ["The learned potential PET-MAD, first guess at the structure, which DFT may not use (12 atoms): 15 s on 4 vCPUs (Intel Xeon).", "PBEsol single point, 2 runs (12 atoms): 15 s (75 k-points, spin-polarised) and 19 s (300 k-points) on 4 vCPUs (Intel Xeon).", "PBEsol relaxation (12 atoms, 75 k-points, 6 steps): 20 s on 4 vCPUs (Intel Xeon).", "PBEsol single point with band energies, 2 runs (12 atoms, 75 k-points): 10 s (bands at 18 k-points) and 22 s (bands at 81 k-points) on 4 vCPUs (Intel Xeon).", "Together these used 6.7 vCPU-minutes."]}}